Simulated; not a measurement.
{"material": "Fm-3m MgO(100) on P-43m Cu₃NbSe₄(100)", "family": "junctions of semiconductors and insulators", "design": {"substrate": "Cu3NbSe4", "film": "MgO", "fit": 1}, "method": "One abrupt interface between two stoichiometric slabs in vacuum, at 0 K, with the film strained to the substrate. Indices are on the axes of each space group's standard setting. Each crystal was relaxed beforehand in r²SCAN+rVV10 in VASP. The learned potential PET-MAD ranked its faces and endings, and with D3 chose the arrangement, and but for magnetic metals and some other magnets set the film's thinning and inner displacements and each slab's far face, which DFT holds as they are. r²SCAN+rVV10 in our DFT code (PAW, 480 eV, dipole correction) relaxed up to 6 Å on each side of the interface, and the same atoms of each slab alone, for up to three pairs of endings. The values are those of the pair with the highest work of separation less the cost of its two cuts, which is the potential's less what the bare slabs gain in DFT. That pair's bare substrate is then looked up in a table, made once beforehand, of the slabs that this library's calculations relaxed for the same cut of that face. The lowest in the same cell and on the same k-mesh is taken, unless one on another mesh, or in a smaller cell that tiles this one, is clearly lower. Any with more paired anions is passed over. The table's slab is run as it stands, in this cell and on this k-mesh, and here it's 0.21 J/m² lower than the search's own. So the work of separation, the substrate's bare levels and the dipole are that slab's. The bare film is the search's own, and may not be its lowest. The field that carries the joined cell's band edges to the interface is still fitted with the search's own slab. Band edges are those of the unstrained bulk crystals in HSE06, plus any spin–orbit shift, lined up by the atoms' potentials in each slab's middle, and followed to the interface along any field there. The spin–orbit shifts of Cu₃NbSe₄ are from r²SCAN in VASP.", "check_against_measurements": {"summary": "The valence offsets were compared with published measurements on 103 pairs, whatever face was measured, and the conduction offsets on 40, many of them derived from measured gaps. They were 0.91 and 0.93 eV off (root mean square). Half of the valence offsets were within 0.38 eV, but 19 missed by over 1 eV, and the worst by 3.9 eV. Sorted afterwards, those with a face that is said to be made neutral by a partly filled plane, or with a warning of a field, did no better than predicting no change, and those with a gap of over 6 eV were about 1.2 eV off. The work and the dipole are unchecked. About a fifth of the library was added after this comparison: most of its magnets, ordered alloys and semimetals, every crystal of over 24 atoms, and those with Pr, Nd or a noble gas.", "properties": {"valence offset": {"bar": "missed, with a mean error in a change of 0.92 eV, against a bar of 0.35 and 1.76 for predicting no change", "least_change_taken_as_resolved": "0.95 eV"}, "conduction offset": {"bar": "missed, with a mean error in a change of 0.70 eV, against a bar of 0.35 and 1.42 for predicting no change", "least_change_taken_as_resolved": "0.95 eV"}}}, "known_limit": "Our DFT code often warns that a k-mesh, which is shifted off Γ, lacks the crystal's symmetry. For 107 bulk crystals with that warning, the HSE06 gaps were within 0.1 eV of VASP's. Its effect on the slabs is untested.", "warnings": ["Nothing tests how far the two crystals would react in time, or whether this interface could be grown. Other faces, endings or oxygen contents can give very different values."], "caution": "Some of these results are doubtful; see the notes after them.", "substrate": {"formula": "Cu3NbSe4", "space_group": "P-43m", "lattice_lengths_A": [5.622, 5.622, 5.622], "face": "(100)", "cells_in_the_ending": 2, "outer_planes_before_relaxing": "Cu, Se₄ at 1.4 Å, Cu₄Nb₂ at 2.8 Å", "on_the_relaxed_bare_face": "each element's outermost atom lies at a depth of 0.0 Å for Se, 1.4 Å for Cu and 1.4 Å for Nb", "hse06_gap_eV": 2.15, "r2scan_rvv10_gap_without_spin_orbit_coupling_eV": 1.51, "spin_orbit_coupling_included": true, "bare_ionisation_energy_eV": 6.2, "bare_electron_affinity_eV": 4.06}, "film": {"formula": "MgO", "space_group": "Fm-3m", "lattice_lengths_A": [4.185, 4.185, 4.185], "face": "(100)", "cells_in_the_ending": 1, "outer_planes_before_relaxing": "MgO, MgO at 2.1 Å", "on_the_relaxed_bare_face": "each element's outermost atom lies at a depth of 0.0 Å for O and 0.0 Å for Mg", "note": "The lattice lengths are the unstrained crystal's, and the bare levels the strained film's.", "hse06_gap_eV": 6.69, "r2scan_rvv10_gap_without_spin_orbit_coupling_eV": 5.78, "spin_orbit_coupling_included": false, "bare_ionisation_energy_eV": 6.06, "bare_electron_affinity_eV": -0.64}, "fit": "8 cells of MgO(100) on 2 of Cu₃NbSe₄(100), with [010] along [011], in 63.2 Å² and 208 atoms; the film is strained by −5.0% and −5.0% in the plane and +3.2% along its normal", "values": {"valence_offset_eV": -1.24, "conduction_offset_eV": 3.31, "work_of_separation_J_per_m2": 0.52, "shortest_distance_across_A": 1.91, "interface_dipole_eV": -1.38, "alignment": "straddling (type I), with the lower conduction edge in Cu₃NbSe₄ and the higher valence edge in Cu₃NbSe₄"}, "standard_errors": {}, "definitions": {"valence_offset_eV": "The film's valence edge less the substrate's.", "conduction_offset_eV": "The film's conduction edge less the substrate's.", "work_of_separation_J_per_m2": "The energy to part the interface into two relaxed slabs, with the film still strained.", "shortest_distance_across_A": "The shortest distance between an atom of the substrate and one of the film.", "interface_dipole_eV": "How far joining raises the film's levels against the substrate's, from where a common vacuum level puts them."}, "search": ["the learned potential PET-MAD, with D3's dispersion, relaxed 32 placings, and has a work of separation of 1.01 J/m² for this one, against its own bare slabs", "Cu₃NbSe₄(100) is made neutral by a partly filled outer plane, and ends, before relaxing and in 2 cells of its face, in Cu, Se₄ at 1.4 Å, Cu₄Nb₂ at 2.8 Å", "MgO ends, before relaxing and in one cell of its face, in MgO, MgO at 2.1 Å"], "other_endings": [], "bonding": "shortest distance across 1.91 Å (O–Cu, the film's atom first); contacts within 1.17 times their covalent radii and 0.7 Å of both atoms' shortest: O–Cu 1.6 per nm² at 1.91 Å, Mg–Se 3.2 per nm² at 3.05 Å", "structure": {"cell_A": [[5.622, 5.622, 0.0], [-5.622, 5.622, 0.0], [0.0, 0.0, 56.0]], "symbols": "Cu Se Se Se Se Cu Cu Nb Cu Cu Nb Se Se Se Se Cu Cu Se Se Se Se Cu Cu Nb Cu Cu Nb Se Se Se Se Cu Cu Se Se Se Se Cu Cu Nb Cu Cu Nb Se Se Se Se Cu Cu Se Se Se Se Cu Cu Nb Cu Cu Nb Se Se Se Se Cu Mg O Mg O Mg O Mg O Mg O Mg O Mg O Mg O Mg O Mg O Mg O Mg O Mg O Mg O Mg O Mg O Mg O Mg O Mg O Mg O Mg O Mg O Mg O Mg O Mg O Mg O Mg O Mg O Mg O Mg O Mg O Mg O Mg O Mg O Mg O Mg O Mg O Mg O Mg O Mg O Mg O Mg O Mg O Mg O Mg O Mg O Mg O Mg O Mg O Mg O Mg O Mg O Mg O Mg O Mg O Mg O Mg O Mg O Mg O Mg O Mg O Mg O Mg O Mg O Mg O Mg O Mg O Mg O Mg O Mg O Mg O Mg O", "substrate_atoms": 64, "positions_from_the_learned_potential_A": [[2.8, 2.81, 7.44], [-1.38, 9.87, 8.57], [1.37, 1.38, 8.57], [-1.38, 4.24, 8.55], [1.38, 7.0, 8.55], [0.01, 8.38, 9.97], [2.76, 5.63, 9.97], [2.81, 2.81, 10.02], [-0.01, 2.86, 9.98], [-2.77, 5.61, 9.97], [2.81, 8.43, 9.88], [1.39, 4.22, 11.41], [-1.4, 7.01, 11.41], [1.41, 9.83, 11.34], [4.21, 7.03, 11.34], [2.81, 2.81, 12.77], [2.81, 8.43, 12.77], [-1.4, 9.85, 14.16], [1.4, 1.4, 14.16], [-1.4, 4.23, 14.16], [1.4, 7.02, 14.16], [0.0, 8.43, 15.58], [2.81, 5.62, 15.58], [2.81, 2.81, 15.58], [0.0, 2.81, 15.58], [-2.81, 5.62, 15.58], [2.81, 8.43, 15.58], [1.4, 4.23, 16.99], [-1.4, 7.02, 16.99], [-4.23, 4.23, 16.99], [-1.4, 1.4, 16.99], [2.81, 2.81, 18.39], [2.81, 8.43, 18.39], [-1.4, 9.85, 19.79], [1.4, 1.4, 19.79], [-1.4, 4.23, 19.79], [1.4, 7.02, 19.79], [0.0, 8.43, 21.2], [2.81, 5.62, 21.2], [2.81, 2.81, 21.2], [0.0, 2.81, 21.2], [-2.81, 5.62, 21.2], [2.81, 8.43, 21.2], [1.4, 4.23, 22.61], [-1.4, 7.02, 22.61], [-4.23, 4.23, 22.61], [-1.4, 1.4, 22.61], [2.81, 2.81, 24.03], [-2.81, 2.81, 23.97], [4.2, 4.2, 25.45], [-4.21, 7.04, 25.44], [-1.39, 4.23, 25.35], [1.39, 7.01, 25.35], [-0.01, 8.38, 26.8], [2.75, 5.61, 26.8], [2.81, 2.81, 26.9], [0.01, 2.86, 26.8], [-2.76, 5.63, 26.8], [2.81, 8.43, 26.72], [1.36, 4.26, 28.23], [-1.36, 6.98, 28.23], [1.37, 9.87, 28.16], [4.24, 6.99, 28.16], [2.8, 8.43, 29.31], [4.2, 4.22, 48.56], [-0.02, 8.43, 48.56], [-0.02, 8.43, 46.4], [4.2, 4.22, 46.38], [1.39, 7.03, 44.25], [-0.02, 8.43, 44.23], [-0.02, 8.43, 42.09], [1.39, 9.84, 42.09], [4.2, 4.22, 39.93], [-0.02, 8.43, 39.93], [-0.02, 8.43, 37.77], [-1.42, 7.03, 37.77], [4.2, 4.21, 35.59], [-0.01, 8.43, 35.64], [-0.03, 8.43, 33.42], [4.2, 4.22, 33.48], [4.19, 4.21, 31.28], [-0.01, 8.43, 31.31], [1.38, 1.4, 48.56], [-2.83, 5.62, 48.56], [-2.83, 5.62, 46.4], [1.38, 1.4, 46.38], [-1.42, 4.22, 44.25], [-2.83, 5.62, 44.23], [-2.83, 5.62, 42.09], [-1.42, 7.03, 42.09], [1.39, 1.4, 39.93], [-2.83, 5.62, 39.93], [-2.83, 5.62, 37.77], [1.39, 9.84, 37.77], [1.39, 1.41, 35.59], [-2.83, 5.62, 35.64], [-2.83, 5.63, 33.42], [1.38, 1.4, 33.48], [1.39, 1.41, 31.29], [-2.83, 5.62, 31.31], [-1.43, 7.03, 48.56], [-0.02, 5.62, 48.56], [-0.02, 5.62, 46.4], [-1.43, 7.03, 46.38], [1.39, 4.22, 44.25], [-0.02, 5.62, 44.23], [-0.02, 5.62, 42.09], [1.39, 7.03, 42.09], [-1.42, 7.03, 39.93], [-0.02, 5.62, 39.93], [-0.02, 5.62, 37.77], [-1.42, 4.22, 37.77], [-1.43, 7.03, 35.59], [-0.02, 5.62, 35.64], [-0.02, 5.62, 33.43], [-1.42, 7.03, 33.51], [-1.43, 7.03, 31.09], [-0.02, 5.62, 31.32], [1.38, 7.03, 48.56], [2.79, 5.62, 48.56], [2.79, 5.62, 46.4], [1.38, 7.03, 46.38], [4.2, 4.22, 44.25], [2.79, 5.62, 44.23], [2.79, 5.62, 42.09], [4.2, 7.03, 42.09], [1.39, 7.03, 39.93], [2.79, 5.62, 39.93], [2.79, 5.62, 37.77], [1.39, 4.22, 37.77], [1.38, 7.02, 35.6], [2.79, 5.63, 35.64], [2.79, 5.61, 33.42], [1.39, 7.03, 33.47], [1.36, 7.0, 31.34], [2.79, 5.63, 31.32], [1.38, 9.84, 48.56], [2.79, 8.43, 48.56], [2.79, 8.43, 46.4], [1.38, 9.84, 46.38], [4.2, 7.03, 44.25], [2.79, 8.43, 44.23], [2.79, 8.43, 42.09], [-1.42, 4.22, 42.09], [1.39, 9.84, 39.93], [2.79, 8.43, 39.93], [2.79, 8.43, 37.77], [1.39, 7.03, 37.77], [1.38, 9.84, 35.59], [2.79, 8.43, 35.63], [2.79, 8.43, 33.48], [1.39, 9.83, 33.47], [1.36, 9.86, 31.22], [2.79, 8.43, 31.26], [-1.43, 4.22, 48.56], [-0.02, 2.81, 48.56], [-0.02, 2.81, 46.4], [-1.43, 4.22, 46.38], [1.39, 1.4, 44.25], [-0.02, 2.81, 44.23], [-0.02, 2.81, 42.09], [1.39, 4.22, 42.09], [-1.42, 4.22, 39.93], [-0.02, 2.81, 39.93], [-0.02, 2.81, 37.77], [4.2, 7.03, 37.77], [-1.42, 4.22, 35.6], [-0.02, 2.81, 35.64], [-0.01, 2.81, 33.42], [-1.43, 4.21, 33.47], [-1.4, 4.24, 31.34], [-0.02, 2.81, 31.32], [1.38, 4.22, 48.56], [2.79, 2.81, 48.56], [2.79, 2.81, 46.4], [1.38, 4.22, 46.38], [-1.42, 7.03, 44.25], [2.79, 2.81, 44.23], [2.79, 2.81, 42.09], [4.2, 4.22, 42.09], [1.39, 4.22, 39.93], [2.79, 2.81, 39.93], [2.79, 2.81, 37.77], [1.39, 1.4, 37.77], [1.39, 4.21, 35.59], [2.79, 2.81, 35.65], [2.79, 2.81, 33.41], [1.38, 4.22, 33.51], [1.39, 4.21, 31.09], [2.79, 2.81, 31.31], [4.2, 7.03, 48.56], [5.6, 5.62, 48.56], [5.6, 5.62, 46.4], [4.2, 7.03, 46.38], [1.39, 9.84, 44.25], [5.6, 5.62, 44.23], [5.6, 5.62, 42.09], [1.39, 1.4, 42.09], [4.2, 7.03, 39.93], [5.6, 5.62, 39.93], [5.6, 5.62, 37.77], [4.2, 4.22, 37.77], [4.2, 7.02, 35.59], [5.6, 5.62, 35.63], [5.6, 5.62, 33.43], [4.19, 7.03, 33.47], [4.22, 7.0, 31.23], [5.6, 5.62, 31.32]], "relaxed_positions_A": [[2.8, 2.81, 7.44], [-1.38, 9.87, 8.57], [1.37, 1.38, 8.57], [-1.38, 4.24, 8.55], [1.38, 7.0, 8.55], [0.01, 8.38, 9.97], [2.76, 5.63, 9.97], [2.81, 2.81, 10.02], [-0.01, 2.86, 9.98], [-2.77, 5.61, 9.97], [2.81, 8.43, 9.88], [1.39, 4.22, 11.41], [-1.4, 7.01, 11.41], [1.41, 9.83, 11.34], [4.21, 7.03, 11.34], [2.81, 2.81, 12.77], [2.81, 8.43, 12.77], [-1.4, 9.85, 14.16], [1.4, 1.4, 14.16], [-1.4, 4.23, 14.16], [1.4, 7.02, 14.16], [0.0, 8.43, 15.58], [2.81, 5.62, 15.58], [2.81, 2.81, 15.58], [0.0, 2.81, 15.58], [-2.81, 5.62, 15.58], [2.81, 8.43, 15.58], [1.4, 4.23, 16.99], [-1.4, 7.02, 16.99], [-4.23, 4.23, 16.99], [-1.4, 1.4, 16.99], [2.81, 2.81, 18.39], [2.81, 8.43, 18.39], [-1.4, 9.85, 19.79], [1.4, 1.4, 19.79], [-1.4, 4.23, 19.79], [1.4, 7.02, 19.79], [0.0, 8.43, 21.2], [2.81, 5.62, 21.2], [2.81, 2.81, 21.2], [0.0, 2.81, 21.2], [-2.81, 5.62, 21.2], [2.81, 8.43, 21.2], [1.4, 4.23, 22.61], [-1.4, 7.02, 22.61], [-4.23, 4.23, 22.61], [-1.4, 1.4, 22.61], [2.81, 2.81, 24.03], [-2.81, 2.81, 23.96], [4.21, 4.21, 25.41], [-4.22, 7.03, 25.41], [-1.39, 4.24, 25.32], [1.38, 7.01, 25.32], [-0.01, 8.37, 26.77], [2.75, 5.61, 26.77], [2.81, 2.81, 26.87], [0.0, 2.87, 26.77], [-2.75, 5.63, 26.77], [2.81, 8.43, 26.7], [1.37, 4.25, 28.2], [-1.37, 6.99, 28.2], [1.38, 9.86, 28.13], [4.23, 7.01, 28.13], [2.8, 8.43, 29.32], [4.2, 4.22, 48.65], [-0.02, 8.43, 48.66], [-0.02, 8.43, 46.5], [4.2, 4.22, 46.48], [1.39, 7.03, 44.35], [-0.02, 8.43, 44.32], [-0.02, 8.43, 42.18], [1.39, 9.84, 42.18], [4.2, 4.22, 40.02], [-0.02, 8.43, 40.02], [-0.02, 8.43, 37.87], [-1.42, 7.03, 37.87], [4.2, 4.21, 35.69], [-0.01, 8.43, 35.7], [-0.03, 8.43, 33.51], [4.2, 4.22, 33.53], [4.2, 4.21, 31.35], [-0.01, 8.43, 31.35], [1.39, 1.4, 48.65], [-2.83, 5.62, 48.66], [-2.83, 5.62, 46.5], [1.39, 1.4, 46.48], [-1.42, 4.22, 44.35], [-2.83, 5.62, 44.32], [-2.83, 5.62, 42.18], [-1.42, 7.03, 42.18], [1.39, 1.4, 40.02], [-2.83, 5.62, 40.02], [-2.83, 5.62, 37.87], [1.39, 9.84, 37.87], [1.39, 1.41, 35.69], [-2.83, 5.62, 35.7], [-2.83, 5.63, 33.52], [1.39, 1.4, 33.53], [1.39, 1.41, 31.35], [-2.83, 5.61, 31.35], [-1.43, 7.03, 48.65], [-0.02, 5.62, 48.66], [-0.02, 5.62, 46.5], [-1.43, 7.03, 46.48], [1.39, 4.22, 44.35], [-0.02, 5.62, 44.32], [-0.02, 5.62, 42.18], [1.39, 7.03, 42.18], [-1.42, 7.03, 40.02], [-0.02, 5.62, 40.02], [-0.02, 5.62, 37.87], [-1.42, 4.22, 37.87], [-1.42, 7.03, 35.69], [-0.02, 5.62, 35.7], [-0.02, 5.62, 33.52], [-1.42, 7.02, 33.54], [-1.43, 7.03, 31.25], [-0.02, 5.62, 31.36], [1.39, 7.03, 48.65], [2.79, 5.62, 48.66], [2.79, 5.62, 46.5], [1.39, 7.03, 46.48], [4.2, 4.22, 44.35], [2.79, 5.62, 44.32], [2.79, 5.62, 42.18], [4.2, 7.03, 42.18], [1.39, 7.03, 40.02], [2.79, 5.62, 40.02], [2.79, 5.62, 37.87], [1.39, 4.22, 37.87], [1.38, 7.02, 35.71], [2.8, 5.63, 35.7], [2.79, 5.61, 33.52], [1.4, 7.04, 33.52], [1.36, 7.0, 31.41], [2.79, 5.63, 31.35], [1.39, 9.84, 48.65], [2.79, 8.43, 48.66], [2.79, 8.43, 46.5], [1.39, 9.84, 46.48], [4.2, 7.03, 44.35], [2.79, 8.43, 44.32], [2.79, 8.43, 42.18], [-1.42, 4.22, 42.18], [1.39, 9.84, 40.02], [2.79, 8.43, 40.02], [2.79, 8.43, 37.87], [1.39, 7.03, 37.87], [1.39, 9.84, 35.7], [2.79, 8.43, 35.7], [2.79, 8.43, 33.6], [1.4, 9.83, 33.51], [1.36, 9.86, 31.36], [2.79, 8.43, 31.23], [-1.43, 4.22, 48.65], [-0.02, 2.81, 48.66], [-0.02, 2.81, 46.5], [-1.43, 4.22, 46.48], [1.39, 1.4, 44.35], [-0.02, 2.81, 44.32], [-0.02, 2.81, 42.18], [1.39, 4.22, 42.18], [-1.42, 4.22, 40.02], [-0.02, 2.81, 40.02], [-0.02, 2.81, 37.87], [4.2, 7.03, 37.87], [-1.42, 4.22, 35.71], [-0.02, 2.81, 35.7], [-0.01, 2.81, 33.52], [-1.43, 4.21, 33.52], [-1.39, 4.24, 31.41], [-0.03, 2.81, 31.35], [1.39, 4.22, 48.65], [2.79, 2.81, 48.66], [2.79, 2.81, 46.5], [1.39, 4.22, 46.48], [-1.42, 7.03, 44.35], [2.79, 2.81, 44.32], [2.79, 2.81, 42.18], [4.2, 4.22, 42.18], [1.39, 4.22, 40.02], [2.79, 2.81, 40.02], [2.79, 2.81, 37.87], [1.39, 1.4, 37.87], [1.39, 4.21, 35.69], [2.79, 2.81, 35.7], [2.79, 2.81, 33.5], [1.39, 4.22, 33.54], [1.39, 4.21, 31.25], [2.79, 2.81, 31.36], [4.2, 7.03, 48.65], [5.6, 5.62, 48.66], [5.6, 5.62, 46.5], [4.2, 7.03, 46.48], [1.39, 9.84, 44.35], [5.6, 5.62, 44.32], [5.61, 5.62, 42.18], [1.39, 1.4, 42.18], [4.2, 7.03, 40.02], [5.61, 5.62, 40.02], [5.61, 5.62, 37.87], [4.2, 4.22, 37.87], [4.2, 7.02, 35.7], [5.61, 5.62, 35.69], [5.61, 5.62, 33.53], [4.19, 7.04, 33.51], [4.23, 7.0, 31.36], [5.61, 5.62, 31.35]], "largest_force_eV_per_A": 0.057}, "notes_on_the_results": {"warnings": ["Cu₃NbSe₄'s bare levels, and so the dipole, are those of its partly filled plane, and may be far from a real surface's. So may the line-up, where the crystals hardly bond.", "In the slab of MgO, the elements' potentials have shifted from the bulk's by amounts that differ by 0.26 eV, and their mean places its edges.", "Alone, the slab of Cu₃NbSe₄ has rearranged, moving an atom of Cu by 4.0 Å. Its bare levels are that slab's, and the work is measured against it.", "The method joins the film to the table's slab again only where under 0.5 J/m² of work is left, so this joined cell is the search's own, and may not be the lowest. A lower one would have a higher work, and could have another line-up and dipole.", "The comparison with measurements had each search's own bare slabs and joined cell, so it doesn't test a work that is found this way."]}, "run_times": ["structure search with the learned potential PET-MAD and D3 (208 atoms): 415 s on 16 vCPUs (AMD EPYC).", "r²SCAN+rVV10 potentials and edges of a bulk crystal in our DFT code, 2 runs (2 to 8 atoms): 6 s each on 16 vCPUs (AMD EPYC, Intel Xeon).", "HSE06 band edges of a bulk crystal in our DFT code, 2 runs (2 to 8 atoms): 4 to 23 s each on 16 vCPUs (AMD EPYC).", "r²SCAN+rVV10 relaxation of a slab in our DFT code, 3 runs (64 to 208 atoms): 73 to 1,730 s each on 16 vCPUs (AMD EPYC, Intel Xeon).", "r²SCAN+rVV10 single point of a slab in our DFT code, 3 runs (64 to 208 atoms): 45 to 999 s each on 16 vCPUs (AMD EPYC).", "r²SCAN+rVV10 single point of the table's slab in our DFT code (64 atoms): 110 s on 16 vCPUs (Intel Xeon).", "HSE06 band edges of Cu₃NbSe₄, at listed points and over the zone, in our DFT code (8 atoms): 19 s on 16 vCPUs (AMD EPYC).", "HSE06 band edges of MgO, at listed points and over the zone, in our DFT code (2 atoms): 10 s on 16 vCPUs (Intel Xeon)."]}